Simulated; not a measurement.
{"material": "R-3m RbLuS₂(0001) on I4/mcm KN₃(100)", "family": "junctions of semiconductors and insulators", "design": {"substrate": "KN3", "film": "RbLuS2", "fit": 1}, "method": "One abrupt interface between two stoichiometric slabs in vacuum, at 0 K, with the film strained to the substrate. Indices are on the axes of each space group's standard setting. Each crystal was relaxed beforehand in r²SCAN+rVV10 in VASP. The learned potential PET-MAD ranked its faces and endings, and with D3 chose the arrangement, and but for magnetic metals and some other magnets set the film's thinning and inner displacements and each slab's far face, which DFT holds as they are. r²SCAN+rVV10 in our DFT code (PAW, 480 eV, dipole correction) relaxed up to 6 Å on each side of the interface, and the same atoms of each slab alone, for up to three pairs of endings. The values are those of the pair with the highest work of separation less the cost of its two cuts, which is the potential's less what the bare slabs gain in DFT. Band edges are those of the unstrained bulk crystals in HSE06, plus any spin–orbit shift from r²SCAN in VASP, lined up by the atoms' potentials in each slab's middle, and followed to the interface along any field there.", "check_against_measurements": {"summary": "The valence offsets were compared with published measurements on 103 pairs, whatever face was measured, and the conduction offsets on 40, many of them derived from measured gaps. They were 0.91 and 0.93 eV off (root mean square). Half of the valence offsets were within 0.38 eV, but 19 missed by over 1 eV, and the worst by 3.9 eV. Sorted afterwards, those with a face that is said to be made neutral by a partly filled plane, or with a warning of a field, did no better than predicting no change, and those with a gap of over 6 eV were about 1.2 eV off. The work and the dipole are unchecked. About a fifth of the library was added after this comparison: most of its magnets, ordered alloys and semimetals, every crystal of over 24 atoms, and those with Pr, Nd or a noble gas.", "properties": {"valence offset": {"bar": "missed, with a mean error in a change of 0.92 eV, against a bar of 0.35 and 1.76 for predicting no change", "least_change_taken_as_resolved": "0.95 eV"}, "conduction offset": {"bar": "missed, with a mean error in a change of 0.70 eV, against a bar of 0.35 and 1.42 for predicting no change", "least_change_taken_as_resolved": "0.95 eV"}}}, "known_limit": "Where our DFT code holds a lanthanide's 4f shell in the core, it uses pslibrary's PAW files with an added f projector. That projector was set by agreement with VASP, so a repeat in VASP isn't wholly independent.", "warnings": ["The 4f electrons of Lu are held in the core, as for a trivalent atom, by pslibrary's PAW files with an added f projector that was set by agreement with VASP.", "Nothing tests how far the two crystals would react in time, or whether this interface could be grown. Other faces, endings or oxygen contents can give very different values."], "caution": "Some of these results are doubtful; see the notes after them.", "substrate": {"formula": "KN3", "space_group": "I4/mcm", "lattice_lengths_A": [6.058, 6.058, 6.907], "face": "(100)", "cells_in_the_ending": 1, "outer_planes_before_relaxing": "N₂, K₂N₂ at 0.8 Å, N₂ at 1.7 Å", "on_the_relaxed_bare_face": "each element's outermost atom lies at a depth of 0.0 Å for N and 0.8 Å for K", "hse06_gap_eV": 5.52, "r2scan_rvv10_gap_without_spin_orbit_coupling_eV": 4.62, "spin_orbit_coupling_included": false, "bare_ionisation_energy_eV": 6.25, "bare_electron_affinity_eV": 0.73}, "film": {"formula": "RbLuS2", "space_group": "R-3m", "lattice_lengths_A": [3.949, 3.949, 22.801], "face": "(0001)", "cells_in_the_ending": 2, "outer_planes_before_relaxing": "Rb, S₂ at 2.4 Å", "on_the_relaxed_bare_face": "each element's outermost atom lies at a depth of 0.0 Å for Rb, 2.0 Å for S and 3.4 Å for Lu", "note": "The lattice lengths are the unstrained crystal's, and the bare levels the strained film's.", "hse06_gap_eV": 3.23, "r2scan_rvv10_gap_without_spin_orbit_coupling_eV": 2.69, "spin_orbit_coupling_included": true, "bare_ionisation_energy_eV": 2.0, "bare_electron_affinity_eV": -1.23}, "fit": "6 cells of RbLuS₂(0001) on 2 of KN₃(100), with [1-100] along [001], in 83.7 Å² and 168 atoms; the film is strained by +2.3% and +1.0% in the plane and −0.7% along its normal", "values": {"valence_offset_eV": 4.04, "conduction_offset_eV": 1.76, "work_of_separation_J_per_m2": 0.14, "shortest_distance_across_A": 3.11, "interface_dipole_eV": -0.21, "alignment": "staggered (type II), with the lower conduction edge in KN₃ and the higher valence edge in RbLuS₂"}, "standard_errors": {}, "definitions": {"valence_offset_eV": "The film's valence edge less the substrate's.", "conduction_offset_eV": "The film's conduction edge less the substrate's.", "work_of_separation_J_per_m2": "The energy to part the interface into two relaxed slabs, with the film still strained.", "shortest_distance_across_A": "The shortest distance between an atom of the substrate and one of the film.", "interface_dipole_eV": "How far joining raises the film's levels against the substrate's, from where a common vacuum level puts them."}, "search": ["the learned potential PET-MAD, with D3's dispersion, relaxed 32 placings, and has a work of separation of 0.39 J/m² for this one", "KN₃ ends, before relaxing and in one cell of its face, in N₂, K₂N₂ at 0.8 Å, N₂ at 1.7 Å", "RbLuS₂(0001) is made neutral by a partly filled outer plane, and ends, before relaxing and in 2 cells of its face, in Rb, S₂ at 2.4 Å"], "other_endings": [], "bonding": "shortest distance across 3.11 Å (Rb–N, the film's atom first); contacts within 1.17 times their covalent radii and 0.7 Å of both atoms' shortest: Rb–N 2.4 per nm² at 3.11–3.13 Å, Rb–K 1.2 per nm² at 3.72 Å", "structure": {"cell_A": [[0.0, 6.907, 0.0], [-12.117, 0.0, 0.0], [0.0, 0.0, 56.0]], "symbols": "N N K K N N N N N N K K N N N N N N K K N N N N N N K K N N N N N N K K N N N N N N K K N N N N N N K K N N N N N N K K N N N N N N K K N N N N N N K K N N N N N N K K N N N N N N K K N N N N Rb S S Lu Lu S S Rb Rb S S Lu Lu S S Rb Rb S S Lu Lu S S Rb Rb S S Lu Lu S S Rb Rb S S Lu Lu S S Rb Rb S S Lu Lu S S Rb Rb S S Lu Lu S S Rb Rb S S Lu Lu S S Rb Rb S S Lu Lu S S Rb", "substrate_atoms": 96, "positions_from_the_learned_potential_A": [[-5.07, 6.9, 7.4], [-0.99, 3.45, 7.4], [-3.02, 5.18, 8.19], [-3.03, 1.72, 8.19], [-5.99, 6.9, 8.11], [-6.12, 3.45, 8.11], [-0.87, 0.0, 8.84], [-5.19, 3.45, 8.83], [-2.2, 3.45, 10.34], [-3.86, 6.9, 10.34], [-6.06, 1.73, 11.1], [-6.06, 5.18, 11.1], [-3.04, 3.45, 11.17], [-3.02, 6.91, 11.16], [-3.88, 3.46, 11.98], [-2.17, 0.0, 11.98], [-5.22, 0.0, 13.34], [-0.84, 3.45, 13.34], [-3.03, 5.18, 14.18], [-3.03, 1.73, 14.18], [-6.06, 0.0, 14.18], [-6.06, 3.45, 14.18], [-0.84, 0.0, 15.01], [-5.22, 3.45, 15.01], [-2.19, 3.45, 16.37], [-3.86, 0.0, 16.37], [-6.06, 1.73, 17.21], [-6.06, 5.18, 17.21], [-3.03, 3.45, 17.21], [-3.03, 0.0, 17.21], [-3.86, 3.45, 18.04], [-2.19, 0.0, 18.04], [-5.23, 0.0, 19.45], [-0.86, 3.45, 19.47], [-3.03, 5.19, 20.24], [-3.04, 1.72, 20.2], [-6.09, 6.85, 20.24], [-6.03, 3.5, 20.24], [-0.86, 6.83, 21.07], [-5.17, 3.55, 21.04], [-2.25, 3.42, 22.96], [-3.86, 6.89, 22.63], [-12.11, 1.74, 22.98], [-6.06, 5.18, 23.21], [-3.22, 3.32, 23.61], [-2.94, 0.05, 23.35], [-4.2, 3.2, 24.26], [-2.01, 0.13, 24.07], [-11.13, 6.9, 7.4], [-7.05, 3.45, 7.4], [-9.08, 5.18, 8.19], [-9.09, 1.72, 8.19], [-12.05, 6.9, 8.11], [-0.06, 3.45, 8.11], [-6.93, 0.0, 8.84], [-11.25, 3.45, 8.83], [-8.26, 3.45, 10.34], [-9.92, 6.9, 10.34], [-12.12, 1.73, 11.1], [-0.0, 5.18, 11.1], [-9.1, 3.45, 11.17], [-9.08, 6.91, 11.16], [-9.94, 3.46, 11.98], [-8.23, 0.0, 11.98], [-11.28, 0.0, 13.34], [-6.89, 3.45, 13.34], [-9.09, 5.18, 14.18], [-9.09, 1.73, 14.18], [0.0, 0.0, 14.18], [0.0, 3.45, 14.18], [-6.89, 0.0, 15.01], [-11.28, 3.45, 15.01], [-8.25, 3.45, 16.37], [-9.92, 0.0, 16.37], [0.0, 1.73, 17.21], [0.0, 5.18, 17.21], [-9.09, 3.45, 17.21], [-9.09, 0.0, 17.21], [-9.92, 3.45, 18.04], [-8.25, 0.0, 18.04], [-11.26, 0.0, 19.47], [-6.9, 3.45, 19.45], [-9.09, 5.17, 20.23], [-9.09, 1.73, 20.2], [-12.12, 6.87, 20.27], [-12.11, 3.5, 20.27], [-6.95, 6.8, 21.04], [-11.25, 3.55, 21.07], [-8.28, 3.47, 22.66], [-9.86, 0.05, 23.02], [-6.07, 1.73, 22.87], [-0.0, 5.2, 23.3], [-9.2, 3.42, 23.38], [-8.89, 0.16, 23.67], [-10.12, 3.37, 24.1], [-7.92, 0.27, 24.33], [-2.02, 1.7, 48.6], [-2.02, 4.0, 46.54], [-4.04, 0.54, 46.55], [-2.03, 6.28, 45.13], [-4.05, 2.86, 45.11], [-2.02, 1.69, 43.69], [-4.04, 5.16, 43.69], [-4.04, 0.56, 41.39], [-2.02, 4.02, 41.39], [-4.04, 2.86, 39.03], [-2.02, 6.32, 39.03], [-4.04, 5.17, 37.62], [-2.02, 1.71, 37.62], [-4.04, 0.56, 36.2], [-2.02, 4.02, 36.2], [-2.02, 6.32, 33.84], [-4.04, 2.86, 33.84], [-2.01, 1.75, 31.61], [-4.03, 5.18, 31.61], [-2.01, 4.06, 30.12], [-4.04, 0.56, 30.16], [-2.02, 6.36, 28.75], [-4.05, 2.89, 28.78], [-2.1, 1.8, 26.58], [-6.06, 1.7, 48.6], [-6.06, 4.0, 46.54], [-8.08, 0.54, 46.55], [-6.07, 6.28, 45.13], [-8.09, 2.86, 45.11], [-6.06, 1.69, 43.69], [-8.08, 5.16, 43.69], [-8.08, 0.56, 41.39], [-6.06, 4.02, 41.39], [-8.08, 2.86, 39.03], [-6.06, 6.32, 39.03], [-8.08, 5.17, 37.62], [-6.06, 1.71, 37.62], [-8.08, 0.56, 36.2], [-6.06, 4.02, 36.2], [-6.06, 6.32, 33.84], [-8.08, 2.86, 33.84], [-6.06, 1.74, 31.62], [-8.08, 5.18, 31.61], [-6.06, 4.06, 30.14], [-8.08, 0.56, 30.16], [-6.06, 6.35, 28.77], [-8.07, 2.89, 28.76], [-6.05, 1.77, 26.62], [-10.1, 1.7, 48.6], [-10.1, 4.0, 46.54], [-0.0, 0.54, 46.55], [-10.11, 6.28, 45.13], [-0.01, 2.86, 45.11], [-10.1, 1.69, 43.69], [-0.0, 5.16, 43.69], [-0.0, 0.56, 41.39], [-10.1, 4.02, 41.39], [-0.0, 2.86, 39.03], [-10.1, 6.32, 39.03], [-0.0, 5.17, 37.62], [-10.1, 1.71, 37.62], [-0.0, 0.56, 36.2], [-10.1, 4.02, 36.2], [-10.1, 6.32, 33.84], [-0.0, 2.86, 33.84], [-10.1, 1.74, 31.6], [-0.0, 5.18, 31.6], [-10.1, 4.05, 30.11], [-0.0, 0.57, 30.14], [-10.1, 6.35, 28.77], [-12.11, 2.88, 28.72], [-10.02, 1.7, 26.59]], "relaxed_positions_A": [[-5.07, 6.9, 7.4], [-0.99, 3.45, 7.4], [-3.02, 5.18, 8.19], [-3.03, 1.72, 8.19], [-5.99, 6.9, 8.11], [-6.12, 3.45, 8.11], [-0.87, 0.0, 8.84], [-5.19, 3.45, 8.83], [-2.2, 3.45, 10.34], [-3.86, 6.9, 10.34], [-6.06, 1.73, 11.1], [-6.06, 5.18, 11.1], [-3.04, 3.45, 11.17], [-3.02, 6.91, 11.16], [-3.88, 3.46, 11.98], [-2.17, 0.0, 11.98], [-5.22, 0.0, 13.34], [-0.84, 3.45, 13.34], [-3.03, 5.18, 14.18], [-3.03, 1.73, 14.18], [-6.06, 0.0, 14.18], [-6.06, 3.45, 14.18], [-0.84, 0.0, 15.01], [-5.22, 3.45, 15.01], [-2.19, 3.45, 16.37], [-3.86, 0.0, 16.37], [-6.06, 1.73, 17.21], [-6.06, 5.18, 17.21], [-3.03, 3.45, 17.21], [-3.03, 0.0, 17.21], [-3.86, 3.45, 18.04], [-2.19, 0.0, 18.04], [-5.21, -0.01, 19.42], [-0.87, 3.46, 19.42], [-3.02, 5.18, 20.34], [-3.03, 1.73, 20.28], [-6.06, 6.86, 20.23], [-6.07, 3.51, 20.23], [-0.82, 6.85, 21.06], [-5.21, 3.55, 21.04], [-2.19, 3.46, 22.69], [-3.92, 6.88, 22.57], [-12.12, 1.74, 23.07], [-6.06, 5.19, 23.51], [-3.14, 3.34, 23.39], [-2.97, 0.06, 23.28], [-4.08, 3.23, 24.09], [-2.04, 0.14, 23.98], [-11.13, 6.9, 7.4], [-7.05, 3.45, 7.4], [-9.08, 5.18, 8.19], [-9.09, 1.72, 8.19], [-12.05, 6.9, 8.11], [-0.06, 3.45, 8.11], [-6.93, 0.0, 8.84], [-11.25, 3.45, 8.83], [-8.26, 3.45, 10.34], [-9.92, 6.9, 10.34], [-12.12, 1.73, 11.1], [-0.0, 5.18, 11.1], [-9.1, 3.45, 11.17], [-9.08, 6.91, 11.16], [-9.94, 3.46, 11.98], [-8.23, 0.0, 11.98], [-11.28, 0.0, 13.34], [-6.89, 3.45, 13.34], [-9.09, 5.18, 14.18], [-9.09, 1.73, 14.18], [0.0, 0.0, 14.18], [0.0, 3.45, 14.18], [-6.89, 0.0, 15.01], [-11.28, 3.45, 15.01], [-8.25, 3.45, 16.37], [-9.92, 0.0, 16.37], [0.0, 1.73, 17.21], [0.0, 5.18, 17.21], [-9.09, 3.45, 17.21], [-9.09, 0.0, 17.21], [-9.92, 3.45, 18.04], [-8.25, 0.0, 18.04], [-11.25, -0.0, 19.42], [-6.92, 3.46, 19.42], [-9.09, 5.18, 20.34], [-9.09, 1.73, 20.29], [-12.09, 6.88, 20.24], [-12.14, 3.49, 20.24], [-6.91, 6.82, 21.04], [-11.29, 3.52, 21.06], [-8.21, 3.49, 22.58], [-9.92, 0.02, 22.71], [-6.07, 1.73, 22.96], [-0.0, 5.19, 23.5], [-9.15, 3.42, 23.29], [-8.97, 0.12, 23.42], [-10.09, 3.35, 23.99], [-8.04, 0.22, 24.12], [-2.02, 1.71, 48.6], [-2.02, 4.0, 46.54], [-4.04, 0.55, 46.55], [-2.03, 6.29, 45.14], [-4.05, 2.87, 45.11], [-2.02, 1.7, 43.69], [-4.04, 5.17, 43.69], [-4.04, 0.57, 41.39], [-2.02, 4.02, 41.39], [-4.04, 2.87, 39.03], [-2.02, 6.32, 39.03], [-4.04, 5.17, 37.62], [-2.02, 1.72, 37.62], [-4.04, 0.57, 36.2], [-2.02, 4.02, 36.2], [-2.02, 6.32, 33.84], [-4.04, 2.87, 33.84], [-2.01, 1.74, 31.49], [-4.03, 5.18, 31.51], [-2.01, 4.06, 30.07], [-4.04, 0.56, 30.1], [-2.03, 6.34, 28.67], [-4.05, 2.9, 28.7], [-2.11, 1.76, 26.65], [-6.06, 1.71, 48.6], [-6.06, 4.0, 46.54], [-8.08, 0.55, 46.55], [-6.07, 6.29, 45.14], [-8.09, 2.87, 45.11], [-6.06, 1.7, 43.69], [-8.08, 5.17, 43.69], [-8.08, 0.57, 41.39], [-6.06, 4.02, 41.39], [-8.08, 2.87, 39.03], [-6.06, 6.32, 39.03], [-8.08, 5.17, 37.62], [-6.06, 1.72, 37.62], [-8.08, 0.57, 36.2], [-6.06, 4.02, 36.2], [-6.06, 6.32, 33.84], [-8.08, 2.87, 33.84], [-6.06, 1.74, 31.51], [-8.08, 5.18, 31.51], [-6.06, 4.07, 30.1], [-8.08, 0.56, 30.1], [-6.06, 6.34, 28.67], [-8.06, 2.9, 28.68], [-6.06, 1.75, 26.68], [-10.1, 1.71, 48.6], [-10.1, 4.0, 46.54], [-0.0, 0.55, 46.55], [-10.11, 6.29, 45.14], [-0.01, 2.87, 45.11], [-10.1, 1.7, 43.69], [-0.0, 5.17, 43.69], [-0.0, 0.57, 41.39], [-10.1, 4.02, 41.39], [-0.0, 2.87, 39.03], [-10.1, 6.32, 39.03], [-0.0, 5.17, 37.62], [-10.1, 1.72, 37.62], [-0.0, 0.57, 36.2], [-10.1, 4.02, 36.2], [-10.1, 6.32, 33.84], [-0.0, 2.87, 33.84], [-10.1, 1.74, 31.49], [0.0, 5.18, 31.5], [-10.1, 4.06, 30.07], [0.0, 0.56, 30.08], [-10.09, 6.34, 28.67], [-12.12, 2.89, 28.63], [-10.01, 1.73, 26.64]], "largest_force_eV_per_A": 0.061}, "notes_on_the_results": {"warnings": ["RbLuS₂'s bare levels, and so the dipole, are those of its partly filled plane, and may be far from a real surface's. So may the line-up, where the crystals hardly bond."]}, "run_times": ["structure search with the learned potential PET-MAD and D3 (168 atoms): 634 s on 16 vCPUs (AMD EPYC).", "r²SCAN+rVV10 potentials and edges of a bulk crystal in our DFT code (8 atoms): 4 s on 16 vCPUs (AMD EPYC).", "HSE06 band edges of a bulk crystal in our DFT code (8 atoms): 11 s on 16 vCPUs (AMD EPYC).", "r²SCAN+rVV10 potentials and edges of a bulk crystal in our DFT code (4 atoms): 9 s on 16 vCPUs (AMD EPYC).", "HSE06 band edges of a bulk crystal in our DFT code (4 atoms): 22 s on 16 vCPUs (AMD EPYC).", "r²SCAN+rVV10 relaxation of a slab in our DFT code, 2 runs (72 to 168 atoms): 180 to 2,050 s each on 16 vCPUs (Intel Xeon).", "r²SCAN+rVV10 single point of a slab in our DFT code, 2 runs (72 to 168 atoms): 153 to 950 s each on 16 vCPUs (Intel Xeon).", "r²SCAN+rVV10 relaxation of a slab in our DFT code (96 atoms): 64 s on 16 vCPUs (Intel Xeon).", "r²SCAN+rVV10 single point of a slab in our DFT code (96 atoms): 48 s on 16 vCPUs (AMD EPYC)."]}